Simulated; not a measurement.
{"title": "Diffusion of Nb through ZrSi₂, as an interstitial", "series": ["Guests in ZrSi₂, between the sites", "Nb in silicides, between the sites"], "method": "Plane-wave PAW DFT in our DFT code, in a neutral periodic cell of the ideal crystal, of fixed size, at 0 K, with no zero-point energy or spin–orbit coupling. The learned potential PET-MAD-S 1.6 proposed starting structures, and gives none of the values. r²SCAN relaxed them with quicker settings: a 2×2×2 k-mesh, a smearing of 0.2 eV, coarser grids, larger cores for a host's late metals, and plane waves that fade out around 390 eV. r²SCAN's energies are single points at those structures, on a 5×5×5 mesh (interpolated from a coarser one) with that cutoff at 390 eV and a search for lower electronic and magnetic states, and are extrapolated from a smearing of 0.1 eV to none. PBEsol, RPBE and optB86b-vdW gave single points on the coarse mesh, with spin only where r²SCAN has moments and with those structures stretched to each one's own lattice, and take r²SCAN's correction for the mesh.", "search": "The potential found 34 forms and tried 108 paths between them. r²SCAN then made 33 relaxations, screened the saddles that could matter by single points, and made 18 climbing-image elastic bands, from bent starts. No saddle's vibrations were calculated. The search lets the guest push out a host atom that stays near, but adds no other defect to the ideal crystal. This is diffusion through the perfect lattice, while in a real film grain boundaries are often much faster.", "definitions": "The migration barrier is the highest saddle of the lowest path found on which the guest can travel without end, over the defect's lowest form. The highest saddle over the guest's own element is the solution energy plus the barrier. The guest comes from body-centred cubic Nb. A relaxation volume is by how much the defect would swell the crystal at a fixed shape (which the bulk modulus also assumes), and directions are on the conventional cell's three axes.", "known_errors": "Interstitials' barriers in compounds haven't been checked against measurements. In tests, a final mesh 1.6 times as dense moved 9 barriers by 0.01 eV on average (0.4% of their size, and 0.03 eV at most), and 21 vacancies' formation energies by 0.03 eV on average (1.4% of their size, and 0.13 eV at most). Cells of twice the size moved 14 barriers by 0.09 eV on average (3.0% of their size, and 0.39 eV at most), and 12 vacancies' formation energies by 0.07 eV on average (2.3% of their size, and 0.29 eV at most). VASP in our DFT code's place moved 7 barriers by 0.01 eV on average (0.3% of their size, and 0.02 eV at most), and 4 vacancies' formation energies by 0.01 eV on average (0.3% of their size, and 0.02 eV at most). The search can miss a lower path or form. Of 53 routes that a test searched again, twice as hard and with other potentials, 4 ended with a saddle or a resting form over 0.1 eV lower, and 2 with one that much higher, by up to 23% of the barrier. ", "host": {"name": "ZrSi₂", "structure": "ZrSi₂ type (C49)", "space_group": "Cmcm (63)", "r²SCAN lattice constants, Å": [3.688, 14.868, 3.666], "r²SCAN bulk modulus, GPa": 133, "supercell": "120 sites, at least 13.93 Å from their images", "formation energy, eV per atom": {"r²SCAN": -0.66, "PBEsol": -0.76, "RPBE": -0.63, "optB86b-vdW": -0.67}, "r²SCAN mean Bader charges, e": {"Zr": 1.44, "Si": -0.72}, "r²SCAN chemical potentials, in eV from the pure elements'": {"Zr-rich (where Si vacancies cost nothing)": {"Zr": -0.4, "Si": -0.79}, "Si-rich": {"Zr": -1.99, "Si": 0.0}}}, "values": {"migration barrier, eV": {"r²SCAN": 1.93, "PBEsol": 1.71, "RPBE": 1.84, "optB86b-vdW": 1.88}, "solution energy, eV": {"r²SCAN": 2.44, "PBEsol": 2.74, "RPBE": 2.41, "optB86b-vdW": 2.59}, "highest saddle over the guest's own element, eV": {"r²SCAN": 4.36, "PBEsol": 4.45, "RPBE": 4.25, "optB86b-vdW": 4.46}, "directions": "That barrier is for travel along [1 0 0] or any equivalent.", "migration barrier within the (0 1 0) plane or any equivalent, eV": {"r²SCAN": 2.06, "PBEsol": 1.82, "RPBE": 1.93, "optB86b-vdW": 1.97}, "migration barrier in all three dimensions (an upper bound), eV": {"r²SCAN": 4.5, "PBEsol": 4.35, "RPBE": 4.16, "optB86b-vdW": 4.25}, "agreement": "r²SCAN, PBEsol, RPBE and optB86b-vdW put the migration barrier from 1.71 to 1.93 eV, a spread of 11% of r²SCAN's value."}, "rates": {"about": "Each is log₁₀ of a rate in s⁻¹, as ν exp(−E/kT) with that functional's energy. ν is 4.5 THz, the frequency in a sine-shaped well of the limiting hop's r²SCAN height, length and mass. That leaves out the entropy and the number of equivalent hops, which can add two or more decades, and an error of 0.1 eV is 0.75 decades at 400 °C.", "one interstitial's passages over the highest saddle": {"100 °C": {"r²SCAN": -13.4, "PBEsol": -10.4, "RPBE": -12.2, "optB86b-vdW": -12.7}, "400 °C": {"r²SCAN": -1.8, "PBEsol": -0.1, "RPBE": -1.1, "optB86b-vdW": -1.4}, "800 °C": {"r²SCAN": 3.6, "PBEsol": 4.6, "RPBE": 4.0, "optB86b-vdW": 3.8}}}, "the lowest form, in r²SCAN": {"form": "The guest lies off the sites, 2.0 Å from the nearest.", "guest's nearest atoms' distances, Å": {"Si": [2.38, 2.38, 2.38, 2.38, 2.41], "Zr": [2.89, 2.97, 2.97, 2.97, 2.97]}, "guest's Bader charge, e": 0.18, "guest's Bader volume, Å³": 14.6, "guest's moment, μB": 0.0, "relaxation volume, Å³": 29.3, "atoms around the guest (x y z from it, Å)": "Si 0.00 0.89 -2.21; Si 0.00 0.88 2.21; Si -2.22 0.87 0.00; Si 2.22 0.87 0.00; Si 0.00 -2.41 0.00; Zr 0.00 2.89 0.00; Zr -1.88 -1.33 -1.88; Zr -1.88 -1.33 1.88; Zr 1.88 -1.33 -1.88; Zr 1.88 -1.33 1.88"}, "the highest saddle, in r²SCAN": {"on a hop in which": "an atom of Si moves 2.1 Å and the guest moves 1.88 Å", "guest's nearest atoms' distances, Å": {"Si": [2.46, 2.47, 2.57, 2.67, 2.91, 3.08], "Zr": [2.75, 2.75, 3.06]}, "guest's Bader charge, e": 0.49, "guest's Bader volume, Å³": 15.8, "guest's moment, μB": 0.0, "relaxation volume, Å³": 22.2, "atoms around the guest (x y z from it, Å)": "Si -0.60 1.49 1.86; Si 1.28 0.64 -2.01; Si 1.54 0.58 1.98; Si 1.09 -2.44 0.04; Zr -0.65 -1.75 -2.02; Zr -0.65 -1.65 2.10; Si -2.31 0.47 -1.71; Zr 1.25 2.79 0.06; Si 3.03 0.55 0.01; Si -2.64 0.40 1.83; Si -2.35 -2.28 0.04"}, "path": {"about": "Energies here are r²SCAN's with the quicker settings, over form A, which is the lowest with the final ones. These hops can be repeated without end, and each round advances the guest by 3.69 Å along [1 0 0] on average.", "forms": {"A": {"energy, eV": 0.0, "form": "The guest lies off the sites, 2.0 Å from the nearest."}, "B": {"energy, eV": 1.69, "form": "The guest is on a site of Si, 0.43 Å from its centre. An atom of Si (2.4 Å from the guest) lies off the sites, 2.28 Å from an atom of Si."}}, "hops": [{"from": "A", "to": "B", "in which": "an atom of Si moves 2.1 Å and the guest moves 1.88 Å", "top, eV": 1.89}, {"from": "B", "to": "A", "in which": "an atom of Si moves 2.1 Å and the guest moves 1.88 Å", "top, eV": 1.89}]}, "run_times": ["r²SCAN relaxation of the perfect supercell, in our DFT code (120 atoms): 83 s on 16 vCPUs (AMD EPYC).", "r²SCAN single points at the full cutoff, on the fine mesh with a search for lower electronic states, and on the coarse mesh, in our DFT code, 5 runs (120 to 121 atoms): 26 to 39 s each on one H100.", "single points in PBEsol, RPBE, optB86b-vdW, in our DFT code, 2 runs (120 to 121 atoms): 9 to 22 s each on one H100.", "relaxations of a reference crystal or molecule in each functional, in our DFT code, 8 runs (1 to 8 atoms): 5 to 55 s each on 8 vCPUs (AMD EPYC).", "a search for forms and paths with the learned potential PET-MAD-S 1.6, which only proposes structures, 2 runs (121 atoms): 2,258 to 2,428 s each on 8 vCPUs (AMD EPYC).", "a stretch of the search for the lowest path, which is many r²SCAN relaxations and elastic bands, in our DFT code (121 atoms): 506 s on one H100."]}